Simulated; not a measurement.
{"formula": "AgSiP", "space_group": "R3m", "property": "Bader charges", "method": {"name": "r²SCAN, with Bader's analysis of the density", "program": "our DFT code", "known_error": "In our tests on over 100 crystals, our DFT code's and VASP's mean charges of an element differed by 0.01 e in the median, and by about 0.3 e at most, in perchlorates, where our DFT code's match a calculation with all the electrons."}, "notes": ["A Bader charge is not an oxidation state: in a salt it's usually smaller, and in an alloy it also counts how the atoms share the space.", "Our own script averages the atoms' charges, and gives any maximum of the density on a bond between two like atoms of a non-metal or metalloid to those atoms."], "values": {"mean_charges_e": {"Ag": 0.0, "Si": 1.52, "P": -1.52}, "mean_basin_volumes_Å3": {"Ag": 25.2, "Si": 12.2, "P": 24.6}}, "structure": {"cell": {"a": 3.481, "c": 17.728}, "sites": [["Ag", "3a", 0, 0, 0], ["Si", "3a", 0, 0, 0.1365], ["P", "3a", 0, 0, 0.8626]], "relaxed_in": "r²SCAN", "starting_structure": "a guess, made by putting other elements into another crystal's structure, and relaxing or resizing it with learned potentials"}, "ground_state": {"method": "r²SCAN", "program": "our DFT code", "energy_above_hull_meV_per_atom": 57, "magnetic_order": "none"}, "notes_on_the_results": {"notes": ["The remaining notes are on the crystal's structure and ground state.", "At its size, the gap in r²SCAN is typically 20 to 40% too narrow, by our tests, and can be under half the real one."]}, "run_times": {"this_property": ["Our DFT code, r²SCAN single point with Bader charges (3 atoms, 784 k-points): 7 s on 4 vCPUs (AMD EPYC)."]}}